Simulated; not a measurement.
{"series": "Adsorption of the fluoromethanes on hydroxylated hexagonal La₂O₃(0001), with 10.0 OH per nm²", "what_changes": "the number of F", "about": "These values are gathered from the members' own records, and the series may have further members that aren't given here. A pair of members is compared in the methods that have both. The methods disagree on it if two put it in opposite orders, each by more than any stated margin, and it's otherwise too close to tell if one is within that margin. Signs are counted likewise. A percentage is null where the mean size is within the margin. Agreement between methods doesn't show that they're right.", "quantities": [{"quantity": "adsorption energy, in eV", "methods_and_checks": ["Plane-wave PAW DFT, with one adsorbate in a periodic slab's cell. A learned potential proposed the poses, r²SCAN+rVV10 relaxed the best, and the other functionals took its lowest structure, which they relaxed again on metals and left as it was elsewhere, so another form may be lower in them. Each value is for the lowest structure found in which the adsorbate stays whole, counted from the clean slab and the free adsorbate, and is negative for binding. A member that reacted in every start, or in effect in its lowest structure, is missing. Reactions weren't searched for and no barrier was calculated, so a member with no remark on a lower product may be only metastable too. Members can also differ in their cell, as each one's coverage shows, and unlike surfaces in their slab's thickness and in how fully they're ended."], "members": [{"member": "CH4", "note": "0.8 per nm²; no bond to the surface; counted from a metastable form of the clean slab; its class is unchecked against measurements", "r²SCAN+rVV10": -0.23, "rev-vdW-DF2": -0.17, "RPBE-D3": -0.25, "HSE06-D3": -0.26, "ωB97M-V": -0.23}, {"member": "CHF3", "note": "0.8 per nm²; H partly bonded to the surface's La at 3.02 Å; counted from a metastable form of the clean slab; its class is unchecked against measurements", "r²SCAN+rVV10": -0.47, "rev-vdW-DF2": -0.32, "RPBE-D3": -0.32, "HSE06-D3": -0.39, "ωB97M-V": -0.45}, {"member": "CF4", "note": "0.8 per nm²; F partly bonded to the surface's La at 3.29 Å; counted from a metastable form of the clean slab; its class is unchecked against measurements", "r²SCAN+rVV10": -0.3, "rev-vdW-DF2": -0.17, "RPBE-D3": -0.11, "HSE06-D3": -0.21, "ωB97M-V": -0.27}], "agreement": {"margin": 0.05, "all methods": {"on_each_member's_sign": {"agree": 3, "disagree": 0}, "on_each_pair's_order": {"agree": 2, "disagree": 1}}, "rev-vdW-DF2 against r²SCAN+rVV10": {"on_each_member's_sign": {"agree": 3, "disagree": 0}, "on_each_pair's_order": {"agree": 2, "disagree": 0, "too_close_to_tell": 1}, "mean_difference": 0.113, "mean_absolute_difference_as_percent_of_the_mean_size": 34.0, "mean_absolute_difference_in_changes_between_members_as_percent_of_their_mean_size": 37.5}, "RPBE-D3 against r²SCAN+rVV10": {"on_each_member's_sign": {"agree": 3, "disagree": 0}, "on_each_pair's_order": {"agree": 2, "disagree": 1}, "mean_difference": 0.107, "mean_absolute_difference_as_percent_of_the_mean_size": 36.0, "mean_absolute_difference_in_changes_between_members_as_percent_of_their_mean_size": 87.5}, "HSE06-D3 against r²SCAN+rVV10": {"on_each_member's_sign": {"agree": 3, "disagree": 0}, "on_each_pair's_order": {"agree": 2, "disagree": 0, "too_close_to_tell": 1}, "mean_difference": 0.0467, "mean_absolute_difference_as_percent_of_the_mean_size": 20.0, "mean_absolute_difference_in_changes_between_members_as_percent_of_their_mean_size": 50.0}, "ωB97M-V against r²SCAN+rVV10": {"on_each_member's_sign": {"agree": 3, "disagree": 0}, "on_each_pair's_order": {"agree": 2, "disagree": 0, "too_close_to_tell": 1}, "mean_difference": 0.0167, "mean_absolute_difference_as_percent_of_the_mean_size": 5.0, "mean_absolute_difference_in_changes_between_members_as_percent_of_their_mean_size": 12.5}}}]}